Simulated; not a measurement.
{"series": "The (10-10) films of Ru (hcp) with both faces ending in Ru that, as cut, lies 0.78 Å above the next layer, with F on the upper face", "what_changes": "the thickness", "about": "These values are gathered from the members' own records, and the series may have further members that aren't given here. A pair of members is compared in the methods that have both. The methods disagree on it if two put it in opposite orders, each by more than any stated margin, and it's otherwise too close to tell if one is within that margin. Signs are counted likewise. A percentage is null where the mean size is within the margin. Agreement between methods doesn't show that they're right.", "quantities": [{"quantity": "the ballistic conductance per area along [1-210], in 1/(fΩ m²)", "methods_and_checks": ["Plane-wave DFT in VASP, for perfect, free-standing cuts through the crystal, relaxed in r²SCAN, and scaled to each other method's lattice. The cover has one atom in each repeat of the bare film, or 8.7 per nm². It's perfectly ordered, so it changes the bands but scatters nothing. Its atoms lie 2.7 Å apart, in rows that are 4.3 Å apart and run at 0° to [1-210] and 90° to [0001]. Sizes are nominal. The ballistic conductance counts the open channels at 300 K, and isn't a resistivity. It hasn't been checked against measurements."], "members": [{"member": "0.70 nm, of Ru6F", "note": "It has moments in r²SCAN, unlike the bulk in these runs. r²SCAN tends to overestimate a metal's moments, so they may be too large or spurious. The methods differ by over half on the largest moment, which is part of their spread.", "r²SCAN": 1.38, "PBEsol": 1.43, "RPBE": 1.37}, {"member": "1.17 nm, of Ru10F", "note": "It has moments in r²SCAN, unlike the bulk in these runs. r²SCAN tends to overestimate a metal's moments, so they may be too large or spurious. The methods differ by over half on the largest moment, which is part of their spread.", "r²SCAN": 1.24, "PBEsol": 1.25, "RPBE": 1.21}], "agreement": {"margin": 0.04, "all methods": {"on_each_member's_sign": {"agree": 2, "disagree": 0}, "on_each_pair's_order": {"agree": 1, "disagree": 0}}, "PBEsol against r²SCAN": {"on_each_member's_sign": {"agree": 2, "disagree": 0}, "on_each_pair's_order": {"agree": 1, "disagree": 0}, "mean_difference": 0.03, "mean_absolute_difference_as_percent_of_the_mean_size": 2.3, "mean_absolute_difference_in_changes_between_members_as_percent_of_their_mean_size": 28.6}, "RPBE against r²SCAN": {"on_each_member's_sign": {"agree": 2, "disagree": 0}, "on_each_pair's_order": {"agree": 1, "disagree": 0}, "mean_difference": -0.02, "mean_absolute_difference_as_percent_of_the_mean_size": 1.5, "mean_absolute_difference_in_changes_between_members_as_percent_of_their_mean_size": 14.3}}}, {"quantity": "the ballistic conductance per area along [0001], in 1/(fΩ m²)", "methods_and_checks": ["Plane-wave DFT in VASP, for perfect, free-standing cuts through the crystal, relaxed in r²SCAN, and scaled to each other method's lattice. The cover has one atom in each repeat of the bare film, or 8.7 per nm². It's perfectly ordered, so it changes the bands but scatters nothing. Its atoms lie 2.7 Å apart, in rows that are 4.3 Å apart and run at 0° to [1-210] and 90° to [0001]. Sizes are nominal. The ballistic conductance counts the open channels at 300 K, and isn't a resistivity. It hasn't been checked against measurements."], "members": [{"member": "0.70 nm, of Ru6F", "note": "It has moments in r²SCAN, unlike the bulk in these runs. r²SCAN tends to overestimate a metal's moments, so they may be too large or spurious. The methods differ by over half on the largest moment, which is part of their spread.", "r²SCAN": 0.866, "PBEsol": 0.971, "RPBE": 0.904}, {"member": "1.17 nm, of Ru10F", "note": "It has moments in r²SCAN, unlike the bulk in these runs. r²SCAN tends to overestimate a metal's moments, so they may be too large or spurious. The methods differ by over half on the largest moment, which is part of their spread.", "r²SCAN": 0.857, "PBEsol": 0.936, "RPBE": 0.918}], "agreement": {"margin": 0.05, "all methods": {"on_each_member's_sign": {"agree": 2, "disagree": 0}, "on_each_pair's_order": {"agree": 0, "disagree": 0, "too_close_to_tell": 1}}, "PBEsol against r²SCAN": {"on_each_member's_sign": {"agree": 2, "disagree": 0}, "on_each_pair's_order": {"agree": 0, "disagree": 0, "too_close_to_tell": 1}, "mean_difference": 0.092, "mean_absolute_difference_as_percent_of_the_mean_size": 10.7, "mean_absolute_difference_in_changes_between_members_as_percent_of_their_mean_size": null}, "RPBE against r²SCAN": {"on_each_member's_sign": {"agree": 2, "disagree": 0}, "on_each_pair's_order": {"agree": 0, "disagree": 0, "too_close_to_tell": 1}, "mean_difference": 0.0495, "mean_absolute_difference_as_percent_of_the_mean_size": 5.7, "mean_absolute_difference_in_changes_between_members_as_percent_of_their_mean_size": null}}}, {"quantity": "the adsorption energy over half a molecule, in eV", "methods_and_checks": ["Plane-wave DFT in VASP, for perfect, free-standing cuts through the crystal, relaxed in r²SCAN, and scaled to each other method's lattice. The cover has one atom in each repeat of the bare film, or 8.7 per nm². It's perfectly ordered, so it changes the bands but scatters nothing. Its atoms lie 2.7 Å apart, in rows that are 4.3 Å apart and run at 0° to [1-210] and 90° to [0001]. Sizes are nominal. The ballistic conductance counts the open channels at 300 K, and isn't a resistivity. It hasn't been checked against measurements."], "members": [{"member": "0.70 nm, of Ru6F", "note": "It has moments in r²SCAN, unlike the bulk in these runs. r²SCAN tends to overestimate a metal's moments, so they may be too large or spurious. The methods differ by over half on the largest moment, which is part of their spread.", "r²SCAN": -3.13, "PBEsol": -3.02, "RPBE": -2.78}, {"member": "1.17 nm, of Ru10F", "note": "It has moments in r²SCAN, unlike the bulk in these runs. r²SCAN tends to overestimate a metal's moments, so they may be too large or spurious. The methods differ by over half on the largest moment, which is part of their spread.", "r²SCAN": -3.27, "PBEsol": -3.12, "RPBE": -2.81}], "agreement": {"margin": 0.03, "all methods": {"on_each_member's_sign": {"agree": 2, "disagree": 0}, "on_each_pair's_order": {"agree": 0, "disagree": 0, "too_close_to_tell": 1}}, "PBEsol against r²SCAN": {"on_each_member's_sign": {"agree": 2, "disagree": 0}, "on_each_pair's_order": {"agree": 1, "disagree": 0}, "mean_difference": 0.13, "mean_absolute_difference_as_percent_of_the_mean_size": 4.1, "mean_absolute_difference_in_changes_between_members_as_percent_of_their_mean_size": 28.6}, "RPBE against r²SCAN": {"on_each_member's_sign": {"agree": 2, "disagree": 0}, "on_each_pair's_order": {"agree": 0, "disagree": 0, "too_close_to_tell": 1}, "mean_difference": 0.405, "mean_absolute_difference_as_percent_of_the_mean_size": 12.7, "mean_absolute_difference_in_changes_between_members_as_percent_of_their_mean_size": 78.6}}}]}